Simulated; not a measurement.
{"formula": "Ti4Mn3Au", "space_group": "P4/mmm", "property": "plasma frequency and Fermi velocity", "method": {"name": "r²SCAN", "program": "The DFT code and BoltzTraP2 26.3.1", "known_error": "In our tests on 28 metals, its plasma frequencies missed the measured ones by 13% in the median and were mostly too high, most of all in the magnets Fe and FeSn, at 1.7 and 2.6 times the measured."}, "notes": ["BoltzTraP2 interpolated the bands from 1088 irreducible k-points. The sums over the Fermi surface are at 300 K, without spin–orbit coupling. The plasma frequency is Drude's, unscreened. All electrons are taken to have one mean free path λ, which isn't calculated. Correlations that make electrons heavier are left out.", "These are the figures of the magnetic order that is given, and can change much with that order.", "The remaining notes are on the crystal's structure and ground state.", "r²SCAN can give a metal moments that are too large, or that the real one lacks, and can choose the wrong order."], "structure": {"cell": {"a": 3.021, "c": 12.671}, "sites": [["Ti", "2g", 0, 0, 0.1282], ["Ti", "2g", 0, 0, 0.3523], ["Mn", "1c", 0.5, 0.5, 0], ["Mn", "2h", 0.5, 0.5, 0.2444], ["Au", "1d", 0.5, 0.5, 0.5]], "relaxed_in": "r²SCAN", "starting_structure": "a guess, made by putting other elements into another crystal's structure, and relaxing or resizing it with learned potentials"}, "values": {"plasma_frequency_eV": 3.69, "rms_fermi_velocity_1e5_m_per_s": 3.58, "resistivity_times_mean_free_path_1e-16_ohm_m2": 14.4, "lowest_plasma_frequency_eV": 3.68, "highest_plasma_frequency_eV": 3.7, "resistivity_times_mean_free_path_along_best_axis_1e-16_ohm_m2": 13.7, "resistivity_times_mean_free_path_along_worst_axis_1e-16_ohm_m2": 15.9, "spin_polarisation_of_current_percent": 21}, "ground_state": {"method": "r²SCAN", "program": "dft", "energy_above_hull_meV_per_atom": 38, "magnetic_order": "ferrimagnetic"}, "notes_on_the_results": {"notes": ["The plasma frequency is 3.68 eV in the ab plane and 3.70 along c, with a root mean square of 3.69.", "The resistivity times λ is 13.7 × 10⁻¹⁶ Ω m² in the ab plane and 15.9 along c, with a harmonic mean of 14.4.", "The mean plasma frequency is 2.87 eV for the majority spin and 2.31 eV for the minority spin, which add in squares. In these sums the two spins have 0.22 and 0.37 states per eV and atom, with root-mean-square velocities of 4.57 and 2.83 × 10⁵ m/s. With one relaxation time, the current's spin polarisation is 21%, in favour of the majority spin."]}, "run_times": {"this_property": ["r²SCAN single point with band energies, 8 runs (8 atoms, 768 k-points, spin-polarised): from 14 s (bands at 84 k-points) to 27 s (bands at 544 k-points) on 16 vCPUs (AMD EPYC), summing to 2.7 min.", "BoltzTraP2, band interpolation and Boltzmann transport, 4 runs (8 atoms, 14 bands): from 7 s (84 irreducible k-points) to 15 s (1,088 irreducible k-points) on 4 vCPUs (AMD EPYC), summing to 40 s.", "Together these used 46 vCPU-minutes."]}}